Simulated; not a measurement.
{"property": "local vibrational modes of a defect", "host": "4H-SiC", "formula": "SiC", "defect": "Cl on a site of C paired with Sc on a site of Si", "symbol": "Cl_C–Sc_Si", "charge": "0", "space_group_of_the_host": "P6_3mc", "series": ["Local modes of Cl on a site of C paired with another defect, in 4H-SiC", "Local modes of Cl_C–Sc_Si in 4H-SiC, by charge", "Local modes of Cl_C–Sc_Si(0) across hosts"], "method": "Every value is calculated by DFT, and not measured, in the plane-wave PAW program VASP 6.6.1, and is in the meta-GGA r²SCAN unless it's under another method's name. The cell has 160 sites, on the lattice of r²SCAN in our DFT code, with one mean-value k-point, a cutoff of 500 eV and the PAW files C_GW_new, Cl_GW, Sc_sv_GW and Si. Each run began with a rough one in PBEsol. The form and spin that it starts from were the lowest at this charge in HSE06, in a search of many sites, shapes and spins in our DFT code, on an earlier build, in which this charge is stable for some Fermi levels. That leaves out states whose carrier spreads into the host's bands. Such a search misses a lower form in about 4% of cases. r²SCAN relaxed that start, and moved the light atom (Cl#1) by ±0.02 Å along three axes. The other force constants began as the perfect supercell's in r²SCAN, with guessed springs for new bonds. Those that a local mode needs were then calculated, by further moves along it, until at least 95% of it lay along calculated moves. That analysis is by our own code. To compare methods, r²SCAN, the screened hybrid HSE06 and the GGAs PBEsol and RPBE were each set to relax the defect in a cell of 96 sites with one k-point, and to move one light atom there along its stiffest axis. All keep that one lattice. Each method's own would change its values. There is no dispersion term, spin–orbit coupling, temperature or zero-point expansion of the lattice.", "lab_check": "For modes of heavier atoms, r²SCAN passed a check against 45 measured lines in semiconductors, with none in an oxide. It found no mode for one. Its harmonic values of the rest were 2.0% off on average and 9% at worst, and its changes between defects in one host were 8% off, with the right sign in 269 of the 270 that were over 3%. HSE06 was about 2% off, and PBEsol and RPBE 3 to 4% too low. Over both H and heavier atoms, 45 isotope shifts were 4.6% off. Most of the measured lines were read in abstracts, reviews and tables, and no mode in a gap of the host's bands was among them.", "known_error": "Most defects' modes in such crystals differ by under 3% between this cell and a smaller one. But among those for which the smaller was given up, as here, they differed by up to 15%, and no cell larger than this one was tried. Harder PAW files at 950 eV changed 115 defects' modes by 0.5% on average and 7% at most. Moving every atom changed three defects' by at most 0.2%. A mode near a band's edge can count as local in one cell and not in another, and one can be missed if it's weakly localised, above all in a gap, or if it lies mostly on a displaced neighbour. Under 1,000 cm⁻¹ HSE06's values, which come from its forces, are now and then rough. ", "definitions": "A local mode here lies outside the perfect crystal's phonon bands (over 1% above their top, or in a gap and 2.5% clear of them), and has at least 30% of its kinetic energy on the light atoms and their neighbours. The defect's other atoms may have modes of their own, which are given apart, and only where they were calculated and lie over 2% above the bands. The point group is that of the atoms within about 3 Å of the defect, to 0.05 Å. Modes that it makes degenerate are given as one, at their mean, since the cell's shape and its k-points can split them, and can lower the point group too. Wavenumbers are harmonic unless they're called anharmonic, and are for each element's commonest isotope. Whether a mode shows in infrared absorption or Raman scattering isn't calculated. A light atom's force constants and own wavenumbers are with every other atom held, along its three principal axes, and aren't lines of a spectrum. Its quartiles are those of the wavenumbers among which its kinetic energy along that axis is shared once all atoms move. Inside the host's bands these are rough, since they rest mostly on the perfect crystal's force constants, and are no sharp lines. A small v is a vacancy.", "notes": ["A smaller cell, of 96 sites, was tried first and given up. A light atom's bond came out 1.1% off the search's.", "PBEsol has no values, as by our test it relaxed to another structure, or put the unpaired electrons elsewhere.", "RPBE has no values, as by our test it relaxed to another structure, or put the unpaired electrons elsewhere."], "structure_in_r²SCAN": {"shape": "One Cl lies on a 4-fold site of C, with 3 Si at 2.23 to 2.65 Å and 1 Sc at 2.47 Å. One Sc lies 0.64 Å from a 4-fold site of Si, with 4 C at 2.06 to 2.39 Å and 1 Cl at 2.47 Å. Those two atoms are 2.47 Å apart. Of the host's other atoms, these have drawn together: Si–Si from 3.08 to 2.45 Å and Si–Si from 3.08 to 2.43 Å.", "point_group": "Cs", "atoms_Å": {"Cl#1": "0.000 0.000 0.000", "Si#2": "-1.813 -1.042 0.764", "Si#3": "-0.006 2.099 0.769", "Sc#4": "0.003 0.002 -2.472", "Si#5": "2.160 -1.244 0.894"}, "largest_force_left_eV/Å": 0.009}, "electrons_in_r²SCAN": {"net_spin_μB": 0, "least_gap_within_one_spin_at_the_k_point_eV": 0.74, "energies_of_other_net_spins_above_it_unrelaxed_with_96_sites_and_one_k_point_eV": {"2 μB": 0.6}}, "top_of_the_host's_phonon_bands_in_r²SCAN": "956 cm⁻¹, from the force constants of a perfect cell of 160 sites. Those lack the long-range field of the longest longitudinal optical waves, which may lie higher, or in a gap. Without that field a gap among the optical bands can also close, and a mode in it then isn't listed.", "local_modes": "In r²SCAN none was found about Cl#1, whose motion is shared among the host's own modes, or only weakly localised.", "light_atoms_in_r²SCAN": [{"atom": "Cl#1", "neighbours_Å": {"Si#2": 2.226, "Si#3": 2.236, "Sc#4": 2.472, "Si#5": 2.648}, "principal_axes": [{"axis": "-0.40 0.16 0.90", "force_constant_eV/Å²": 12.2, "own_wavenumber_cm⁻¹": 308, "quartiles_cm⁻¹": [210, 280, 360]}, {"axis": "0.47 0.88 0.05", "force_constant_eV/Å²": 10.4, "own_wavenumber_cm⁻¹": 285, "quartiles_cm⁻¹": [220, 260, 310]}, {"axis": "0.79 -0.44 0.43", "force_constant_eV/Å²": 8.12, "own_wavenumber_cm⁻¹": 251, "quartiles_cm⁻¹": [190, 230, 280]}]}], "own_wavenumber_of_Cl#1_along_its_stiffest_axis": {"by_method_with_96_sites_and_one_k_point_cm⁻¹": {"r²SCAN": 305, "HSE06": 304}, "methods'_range_as_%_of_their_mean": 0.4}, "bonds_by_method_with_96_sites_and_one_k_point_Å": {"mean from Cl#1 to Si#2 and Si#3": {"r²SCAN": 2.249, "HSE06": 2.247}}, "host_crystal": {"primitive_cell_Å": ["3.0779 0.0000 0.0000", "-1.5390 2.6655 0.0000", "0.0000 0.0000 10.0772"], "supercell_matrices": {"160 sites": [[0, 4, 0], [2, -1, -1], [-5, -2, 0]], "96 sites": [[4, 2, 0], [-2, 2, 0], [1, 2, 1]]}}, "run_times": ["r²SCAN relaxation, force constants and local modes, in VASP, in the small cell (96 atoms): 1,017 s on 16 vCPUs (AMD EPYC).", "r²SCAN relaxation, force constants and local modes, in VASP, in the main cell (160 atoms): 1,978 s on 16 vCPUs (AMD EPYC).", "r²SCAN relaxation and displacements, in VASP, in the small cell (96 atoms): 480 s on 16 vCPUs (AMD EPYC).", "HSE06 relaxation and displacements, in VASP, in the small cell (96 atoms): 1,352 s on 32 vCPUs (AMD EPYC).", "PBEsol relaxation and displacements, in VASP, in the small cell (96 atoms): 339 s on 16 vCPUs (AMD EPYC).", "RPBE relaxation and displacements, in VASP, in the small cell (96 atoms): 716 s on 16 vCPUs (AMD EPYC).", "r²SCAN single point at another spin, in VASP, in the small cell (96 atoms): 247 s on 16 vCPUs (AMD EPYC)."]}